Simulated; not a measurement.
{"series": "Adsorption of C2H2 on monoclinic HfO₂(-111)", "what_changes": "how the surface is ended", "about": "These values are gathered from the members' own records, and the series may have further members that aren't given here. A pair of members is compared in the methods that have both. The methods disagree on it if two put it in opposite orders, each by more than any stated margin, and it's otherwise too close to tell if one is within that margin. Signs are counted likewise. A percentage is null where the mean size is within the margin. Agreement between methods doesn't show that they're right.", "quantities": [{"quantity": "adsorption energy, in eV", "methods_and_checks": ["Plane-wave PAW DFT, with one adsorbate in a periodic slab's cell. A learned potential proposed the poses, r²SCAN+rVV10 relaxed the best, and the other functionals took its lowest structure, which they relaxed again on metals and left as it was elsewhere, so another form may be lower in them. Each value is for the lowest structure found in which the adsorbate stays whole, counted from the clean slab and the free adsorbate, and is negative for binding. A member that reacted in every start, or in effect in its lowest structure, is missing. Reactions weren't searched for and no barrier was calculated, so a member with no remark on a lower product may be only metastable too. Members can also differ in their cell, as each one's coverage shows, and unlike surfaces in their slab's thickness and in how fully they're ended."], "members": [{"member": "bare monoclinic HfO₂(-111)", "note": "0.8 per nm²; C bonded to the surface's Hf at 2.28 Å", "r²SCAN+rVV10": -1.22, "rev-vdW-DF2": -1.02, "RPBE-D3": -0.84, "HSE06-D3": -1.36, "ωB97M-V": -1.18}, {"member": "fluorinated monoclinic HfO₂(-111), with 18.3 F per nm²", "note": "0.8 per nm²; no bond to the surface; counted from a metastable form of the clean slab; its class is unchecked against measurements", "r²SCAN+rVV10": -0.39, "rev-vdW-DF2": -0.27, "RPBE-D3": -0.23, "HSE06-D3": -0.4, "ωB97M-V": -0.42}, {"member": "hydroxylated monoclinic HfO₂(-111), with 2.3 terminal OH and 2.3 bridging OH per nm²", "note": "0.8 per nm²; C bonded to the surface's Hf at 2.27 Å, with 1 Hf–O bond of the slab opened; its class is unchecked against measurements", "r²SCAN+rVV10": -0.72, "rev-vdW-DF2": -0.52, "RPBE-D3": -0.38, "HSE06-D3": -0.83, "ωB97M-V": -0.63}], "agreement": {"margin": 0.05, "all methods": {"on_each_member's_sign": {"agree": 3, "disagree": 0}, "on_each_pair's_order": {"agree": 3, "disagree": 0}}, "rev-vdW-DF2 against r²SCAN+rVV10": {"on_each_member's_sign": {"agree": 3, "disagree": 0}, "on_each_pair's_order": {"agree": 3, "disagree": 0}, "mean_difference": 0.173, "mean_absolute_difference_as_percent_of_the_mean_size": 22.3, "mean_absolute_difference_in_changes_between_members_as_percent_of_their_mean_size": 9.6}, "RPBE-D3 against r²SCAN+rVV10": {"on_each_member's_sign": {"agree": 3, "disagree": 0}, "on_each_pair's_order": {"agree": 3, "disagree": 0}, "mean_difference": 0.293, "mean_absolute_difference_as_percent_of_the_mean_size": 37.8, "mean_absolute_difference_in_changes_between_members_as_percent_of_their_mean_size": 26.5}, "HSE06-D3 against r²SCAN+rVV10": {"on_each_member's_sign": {"agree": 3, "disagree": 0}, "on_each_pair's_order": {"agree": 3, "disagree": 0}, "mean_difference": -0.0867, "mean_absolute_difference_as_percent_of_the_mean_size": 11.2, "mean_absolute_difference_in_changes_between_members_as_percent_of_their_mean_size": 15.7}, "ωB97M-V against r²SCAN+rVV10": {"on_each_member's_sign": {"agree": 3, "disagree": 0}, "on_each_pair's_order": {"agree": 3, "disagree": 0}, "mean_difference": 0.0333, "mean_absolute_difference_as_percent_of_the_mean_size": 6.9, "mean_absolute_difference_in_changes_between_members_as_percent_of_their_mean_size": 14.5}}}]}